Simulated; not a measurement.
{"formula": "La2Zn3Sn3", "space_group": "Pmmm", "property": "Bader charges", "method": {"name": "r²SCAN, with Bader's analysis of the density", "program": "our DFT code", "known_error": "In our tests on over 100 crystals, our DFT code's and VASP's mean charges of an element differed by 0.01 e in the median, and by about 0.3 e at most, in perchlorates, where our DFT code's match a calculation with all the electrons."}, "notes": ["A Bader charge is not an oxidation state: in a salt it's usually smaller, and in an alloy it also counts how the atoms share the space.", "Our own script averages the atoms' charges, and gives any maximum of the density on a bond between two like atoms of a non-metal or metalloid to those atoms.", "Electrons between the atoms, as in an electride, count as an atom's unless the density has a maximum there.", "The values leave out spin–orbit coupling."], "caution": "The crystal's structure or ground state is in some doubt; see the notes after the results.", "structure": {"cell": {"a": 4.558, "b": 4.608, "c": 9.369}, "sites": [["La", "2q", 0, 0, 0.2501], ["Zn", "1e", 0, 0.5, 0], ["Zn", "2t", 0.5, 0.5, 0.2042], ["Sn", "1b", 0.5, 0, 0], ["Sn", "1d", 0.5, 0, 0.5], ["Sn", "1g", 0, 0.5, 0.5]], "relaxed_in": "r²SCAN", "starting_structure": "a guess, made by putting other elements into a known structure and scaling its cell"}, "values": {"mean_charges_e": {"La": 1.29, "Zn": -0.28, "Sn": -0.59}, "mean_basin_volumes_Å3": {"La": 22.8, "Zn": 20.8, "Sn": 29.6}}, "ground_state": {"method": "r²SCAN", "program": "our DFT code", "energy_above_hull_meV_per_atom": 183, "magnetic_order": "none"}, "notes_on_the_results": {"notes": ["The remaining notes are on the crystal's structure and ground state.", "The crystal's relaxation moved far from the starting structure."]}, "run_times": {"this_property": ["Our DFT code, r²SCAN single point with Bader charges (8 atoms, 448 k-points): 35 s on 4 vCPUs (AMD EPYC)."]}}